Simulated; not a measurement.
{"formula": "Sc3Pd3In2Sn", "space_group": "Amm2", "property": "plasma frequency and Fermi velocity", "method": {"name": "r²SCAN", "program": "The DFT code and BoltzTraP2 26.3.1", "known_error": "In our tests on 28 metals, its plasma frequencies missed the measured ones by 13% in the median and were mostly too high, most of all in the magnets Fe and FeSn, at 1.7 and 2.6 times the measured."}, "notes": ["BoltzTraP2 interpolated the bands from 210 irreducible k-points. The sums over the Fermi surface are at 300 K, without spin–orbit coupling. The plasma frequency is Drude's, unscreened. All electrons are taken to have one mean free path λ, which isn't calculated. Correlations that make electrons heavier are left out."], "structure": {"cell": {"a": 3.432, "b": 13.181, "c": 7.679}, "sites": [["Sc", "2a", 0, 0, 0], ["Sc", "4d", 0, 0.1993, 0.4147], ["Pd", "2a", 0, 0, 0.6027], ["Pd", "4e", 0.5, 0.1657, 0.1104], ["In", "4e", 0.5, 0.1378, 0.7487], ["Sn", "2b", 0.5, 0, 0.3325]], "relaxed_in": "r²SCAN", "starting_structure": "a guess, made by putting other elements into another crystal's structure, and relaxing or resizing it with learned potentials"}, "values": {"plasma_frequency_eV": 3.05, "rms_fermi_velocity_1e5_m_per_s": 3.82, "resistivity_times_mean_free_path_1e-16_ohm_m2": 21.7, "lowest_plasma_frequency_eV": 1.84, "highest_plasma_frequency_eV": 4.49, "resistivity_times_mean_free_path_along_best_axis_1e-16_ohm_m2": 10.6, "resistivity_times_mean_free_path_along_worst_axis_1e-16_ohm_m2": 53.0}, "ground_state": {"method": "r²SCAN", "program": "dft", "energy_above_hull_meV_per_atom": 0, "magnetic_order": "none"}, "notes_on_the_results": {"notes": ["The plasma frequency is 4.49 eV along a, 2.08 along b and 1.84 along c, with a root mean square of 3.05. On their own k-mesh, these sums have 0.47 states per eV and atom at the Fermi level.", "The resistivity times λ is 10.6 × 10⁻¹⁶ Ω m² along a, 39.7 along b and 53.0 along c, with a harmonic mean of 21.7."]}, "run_times": {"this_property": ["r²SCAN single point with band energies (9 atoms, 240 k-points, bands at 80 k-points): 29 s on 4 vCPUs (AMD EPYC).", "r²SCAN single point with band energies, 2 runs (9 atoms, 240 k-points): 16 s (bands at 210 k-points) and 27 s (bands at 320 k-points) on 16 vCPUs (AMD EPYC).", "BoltzTraP2, band interpolation and Boltzmann transport, 2 runs (9 atoms, 5 bands): 4 s (80 irreducible k-points) and 5 s (210 irreducible k-points) on 4 vCPUs (Intel Xeon).", "Together these used 14 vCPU-minutes."]}}